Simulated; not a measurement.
{"material": "amorphous Si₅₄Sr₃₇Y₉ oxynitride with 39% N", "family": "silicate, aluminate and oxynitride glasses", "design": {"Al": 0, "Mg": 0, "Sr": 37, "La": 0, "Y": 9, "Sc": 0, "Ta": 0, "Ti": 0, "nitrogen": 39}, "nominal_atomic_percent": {"Si": 23.21, "Sr": 15.9, "Y": 3.87, "O": 34.78, "N": 22.24}, "method": "One small cell of this glass, which a learned potential quenched from the melt. r²SCAN in the DFT code relaxed the atoms without spin, in a cell whose volume the potential had set, and HSE06 was run on the result. A gap lies between a cell's highest filled and lowest empty levels at Γ, so tail and defect states count. The formation energy is from the elements' crystals and O₂ and N₂ molecules, with no correction. The quench is many orders of magnitude faster than any real melt's, and the glass has no hydrogen or pores, so a deposited film may be denser or lighter. This composition may crystallise, unmix or lose nitrogen when it is really melted.", "check_against_measurements": "None of these values has been checked against measurements.", "atoms_in_the_cell": {"N": 17, "O": 27, "Si": 18, "Sr": 12, "Y": 3}, "shows_crystalline_order": false, "formation_energy_ev_per_atom": -2.397, "r2scan_gap_ev": 3.065, "hse06_gap_ev": 3.915, "relaxation": {"converged": true, "steps": 7, "energy_change_ev": -0.127, "largest_force_left_ev_per_angstrom": 0.043}, "structure_from_the_learned_potential": {"cubic_cell_side_angstrom": 10.366, "positions_angstrom": {"N": [[8.707, 4.041, 6.033], [7.876, 6.197, 10.096], [1.286, 8.577, 1.847], [1.846, 2.083, 6.189], [7.474, 8.608, 4.931], [9.059, 8.733, 0.517], [1.038, 0.563, 3.767], [9.81, 8.966, 4.054], [9.588, 4.34, 8.634], [2.071, 8.236, 4.625], [0.433, 3.303, 4.111], [8.152, 6.93, 2.512], [5.325, 8.836, 6.75], [4.816, 8.101, 3.921], [0.334, 6.33, 0.251], [8.865, 1.351, 4.958], [5.286, 6.813, 8.675]], "O": [[8.962, 0.651, 2.349], [6.466, 5.499, 4.845], [3.027, 2.498, 3.748], [3.235, 5.859, 3.736], [9.395, 4.122, 0.963], [4.141, 1.617, 1.447], [8.272, 3.956, 3.681], [7.726, 2.307, 7.854], [1.128, 8.665, 9.572], [2.719, 3.897, 1.489], [4.473, 2.086, 7.046], [3.866, 6.618, 6.09], [8.113, 9.789, 7.637], [6.913, 4.785, 7.943], [9.046, 6.457, 4.894], [7.424, 0.677, 0.354], [4.884, 10.135, 9.678], [5.164, 3.662, 2.815], [2.939, 4.184, 7.622], [0.861, 9.602, 7.157], [2.436, 1.851, 8.846], [5.629, 0.16, 4.711], [0.427, 7.106, 7.462], [5.624, 4.576, 10.271], [6.397, 8.115, 0.85], [10.174, 0.803, 0.032], [2.978, 8.07, 7.968]], "Si": [[9.451, 5.243, 10.112], [3.791, 2.957, 2.315], [6.396, 5.642, 9.268], [8.9, 0.09, 0.737], [8.497, 7.792, 3.871], [3.45, 7.274, 4.525], [7.91, 7.478, 0.947], [2.914, 2.544, 7.443], [8.258, 3.861, 7.709], [9.247, 3.006, 4.712], [1.365, 8.301, 8.001], [7.988, 5.129, 4.878], [4.457, 7.511, 7.364], [9.658, 0.336, 3.836], [1.585, 2.11, 4.516], [5.803, 8.863, 5.069], [0.348, 8.008, 0.538], [1.169, 9.055, 3.468]], "Sr": [[2.671, 10.353, 0.063], [0.653, 2.511, 1.499], [5.541, 6.124, 2.531], [0.959, 5.71, 2.728], [5.396, 2.081, 9.353], [4.499, 4.231, 5.364], [3.19, 10.234, 5.965], [5.622, 10.081, 2.146], [3.095, 5.299, 9.783], [0.779, 4.893, 6.635], [7.295, 3.207, 1.585], [10.261, 1.336, 8.036]], "Y": [[6.438, 8.966, 9.06], [7.047, 0.789, 6.295], [9.337, 8.479, 6.423]]}}, "structure_relaxed_by_dft": {"cubic_cell_side_angstrom": 10.366, "positions_angstrom": {"N": [[8.717, 4.043, 6.024], [7.888, 6.203, 10.078], [1.306, 8.504, 1.87], [1.824, 2.134, 6.184], [7.454, 8.677, 4.903], [9.083, 8.717, 0.534], [1.054, 0.546, 3.765], [9.8, 8.976, 3.991], [9.582, 4.323, 8.631], [2.027, 8.198, 4.661], [0.428, 3.294, 4.054], [8.111, 6.927, 2.511], [5.327, 8.824, 6.754], [4.763, 8.096, 3.947], [0.346, 6.319, 0.246], [8.859, 1.363, 4.922], [5.267, 6.789, 8.699]], "O": [[8.988, 0.678, 2.323], [6.47, 5.517, 4.885], [3.023, 2.493, 3.738], [3.209, 5.832, 3.757], [9.395, 4.132, 0.962], [4.168, 1.633, 1.447], [8.277, 3.995, 3.676], [7.735, 2.286, 7.8], [1.15, 8.687, 9.595], [2.734, 3.898, 1.471], [4.44, 2.091, 7.05], [3.852, 6.607, 6.104], [8.147, 9.759, 7.612], [6.906, 4.751, 7.965], [9.036, 6.488, 4.899], [7.422, 0.622, 0.344], [4.902, 10.173, 9.657], [5.158, 3.686, 2.829], [2.907, 4.174, 7.686], [0.902, 9.618, 7.179], [2.427, 1.806, 8.84], [5.575, 0.156, 4.731], [0.438, 7.134, 7.495], [5.649, 4.573, 10.296], [6.406, 8.131, 0.829], [10.171, 0.802, 0.024], [2.993, 8.077, 7.983]], "Si": [[9.457, 5.242, 10.097], [3.798, 2.968, 2.318], [6.403, 5.635, 9.273], [8.91, 0.074, 0.725], [8.458, 7.818, 3.856], [3.412, 7.243, 4.548], [7.907, 7.476, 0.94], [2.89, 2.542, 7.456], [8.256, 3.848, 7.703], [9.247, 3.018, 4.684], [1.386, 8.318, 8.028], [7.995, 5.15, 4.885], [4.467, 7.495, 7.371], [9.668, 0.341, 3.805], [1.586, 2.119, 4.507], [5.773, 8.859, 5.067], [0.365, 7.999, 0.539], [1.162, 9.014, 3.48]], "Sr": [[2.703, 0.001, 0.075], [0.65, 2.514, 1.455], [5.546, 6.154, 2.589], [0.909, 5.697, 2.71], [5.4, 2.097, 9.33], [4.497, 4.221, 5.378], [3.179, 10.224, 5.966], [5.647, 10.075, 2.155], [3.116, 5.333, 9.796], [0.786, 4.93, 6.644], [7.295, 3.217, 1.597], [10.247, 1.322, 8.05]], "Y": [[6.45, 8.974, 9.072], [7.078, 0.734, 6.256], [9.401, 8.496, 6.399]]}}, "run_times": ["a learned potential's quench at 7 K/ps in LAMMPS, 4 melts to a run, 4 runs (398 to 400 atoms): 4,088 to 4,334 s each on 4 vCPUs (AMD EPYC).", "a learned potential's quench of 6 small cells in LAMMPS (77 atoms): 294 s on 4 vCPUs (AMD EPYC).", "r²SCAN relaxation, 6 runs (77 to 83 atoms): 40 to 76 s each on 16 vCPUs (Intel Xeon).", "r²SCAN single point, 6 runs (77 to 83 atoms): 10 to 28 s each on 16 vCPUs (Intel Xeon).", "HSE06 single point, 6 runs (77 to 83 atoms): 19 to 35 s each on 16 vCPUs (Intel Xeon)."]}